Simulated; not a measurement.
{"material": "R-3 CaPdF₆(01-12) on P-43m Cu₃TaS₄(110)", "family": "junctions of semiconductors and insulators", "design": {"substrate": "Cu3TaS4", "film": "CaPdF6", "fit": 1}, "method": "One abrupt interface between two stoichiometric slabs in vacuum, at 0 K, with the film strained to the substrate. Indices are on the axes of each space group's standard setting. Each crystal was relaxed beforehand in r²SCAN+rVV10 in VASP. The learned potential PET-MAD ranked its faces and endings, and with D3 chose the arrangement, and but for magnetic metals and some other magnets set the film's thinning and inner displacements and each slab's far face, which DFT holds as they are. r²SCAN+rVV10 in our DFT code (PAW, 480 eV, dipole correction) relaxed up to 6 Å on each side of the interface, and the same atoms of each slab alone, for up to three pairs of endings. The values are those of the pair with the highest work of separation less the cost of its two cuts, which is the potential's less what the bare slabs gain in DFT. Band edges are those of the unstrained bulk crystals in HSE06, plus any spin–orbit shift from r²SCAN in VASP, lined up by the atoms' potentials in each slab's middle, and followed to the interface along any field there.", "check_against_measurements": {"summary": "The valence offsets were compared with published measurements on 103 pairs, whatever face was measured, and the conduction offsets on 40, many of them derived from measured gaps. They were 0.91 and 0.93 eV off (root mean square). Half of the valence offsets were within 0.38 eV, but 19 missed by over 1 eV, and the worst by 3.9 eV. Sorted afterwards, those with a face that is said to be made neutral by a partly filled plane, or with a warning of a field, did no better than predicting no change, and those with a gap of over 6 eV were about 1.2 eV off. The work and the dipole are unchecked. About a fifth of the library was added after this comparison: most of its magnets, ordered alloys and semimetals, every crystal of over 24 atoms, and those with Pr, Nd or a noble gas.", "properties": {"valence offset": {"bar": "missed, with a mean error in a change of 0.92 eV, against a bar of 0.35 and 1.76 for predicting no change", "least_change_taken_as_resolved": "0.95 eV"}, "conduction offset": {"bar": "missed, with a mean error in a change of 0.70 eV, against a bar of 0.35 and 1.42 for predicting no change", "least_change_taken_as_resolved": "0.95 eV"}}}, "known_limit": "Our DFT code often warns that a k-mesh, which is shifted off Γ, lacks the crystal's symmetry. For 107 bulk crystals with that warning, the HSE06 gaps were within 0.1 eV of VASP's. Its effect on the slabs is untested.", "warnings": ["Nothing tests how far the two crystals would react in time, or whether this interface could be grown. Other faces, endings or oxygen contents can give very different values."], "caution": "Some of these results are doubtful; see the notes after them.", "substrate": {"formula": "Cu3TaS4", "space_group": "P-43m", "lattice_lengths_A": [5.448, 5.448, 5.448], "face": "(110)", "cells_in_the_ending": 1, "outer_planes_before_relaxing": "CuS, CuTaS₂ at 1.9 Å (the cut goes through a plane of Cu₂S₂, and leaves it partly filled, with CuS)", "on_the_relaxed_bare_face": "each element's outermost atom lies at a depth of 0.0 Å for S, 0.4 Å for Cu and 1.8 Å for Ta", "hse06_gap_eV": 2.85, "r2scan_rvv10_gap_without_spin_orbit_coupling_eV": 2.06, "spin_orbit_coupling_included": true, "bare_ionisation_energy_eV": 5.61, "bare_electron_affinity_eV": 2.76}, "film": {"formula": "CaPdF6", "space_group": "R-3", "lattice_lengths_A": [5.058, 5.058, 14.7], "face": "(01-12)", "cells_in_the_ending": 1, "outer_planes_before_relaxing": "F, F₂ at 1.0 Å, CaPd at 1.7 Å, F₂ at 2.3 Å", "on_the_relaxed_bare_face": "each element's outermost atom lies at a depth of 0.0 Å for F, 1.4 Å for Pd and 1.4 Å for Ca", "note": "The lattice lengths are the unstrained crystal's, and the bare levels the strained film's.", "hse06_gap_eV": 4.43, "r2scan_rvv10_gap_without_spin_orbit_coupling_eV": 2.65, "spin_orbit_coupling_included": true, "bare_ionisation_energy_eV": 10.28, "bare_electron_affinity_eV": 5.84}, "fit": "3 cells of CaPdF₆(01-12) on 2 of Cu₃TaS₄(110), with [01-1-1] along [001], in 84.0 Å² and 200 atoms; the film is strained by +1.6% and −4.5% in the plane and +0.9% along its normal", "values": {"valence_offset_eV": -2.99, "conduction_offset_eV": -1.4, "work_of_separation_J_per_m2": 0.59, "shortest_distance_across_A": 1.88, "interface_dipole_eV": 1.68, "alignment": "staggered (type II), with the lower conduction edge in CaPdF₆ and the higher valence edge in Cu₃TaS₄"}, "standard_errors": {}, "definitions": {"valence_offset_eV": "The film's valence edge less the substrate's.", "conduction_offset_eV": "The film's conduction edge less the substrate's.", "work_of_separation_J_per_m2": "The energy to part the interface into two relaxed slabs, with the film still strained.", "shortest_distance_across_A": "The shortest distance between an atom of the substrate and one of the film.", "interface_dipole_eV": "How far joining raises the film's levels against the substrate's, from where a common vacuum level puts them."}, "search": ["the learned potential PET-MAD, with D3's dispersion, relaxed 32 placings, and has a work of separation of 0.88 J/m² for this one", "Cu₃TaS₄ ends, before relaxing and in one cell of its face, in CuS, CuTaS₂ at 1.9 Å (the cut goes through a plane of Cu₂S₂, and leaves it partly filled, with CuS)", "CaPdF₆ ends, before relaxing and in one cell of its face, in F, F₂ at 1.0 Å, CaPd at 1.7 Å, F₂ at 2.3 Å"], "other_endings": [], "bonding": "shortest distance across 1.88 Å (F–Cu, the film's atom first); contacts within 1.17 times their covalent radii and 0.7 Å of both atoms' shortest: F–Cu 2.4 per nm² at 1.88–1.93 Å, F–Ta 1.2 per nm² at 1.98 Å, Ca–S 1.2 per nm² at 3.24 Å", "structure": {"cell_A": [[5.448, 0.0, 0.0], [0.0, 15.409, 0.0], [0.0, 0.0, 51.84]], "symbols": "Cu S Cu Ta S S S Cu Cu S Cu Ta S S S Cu Cu S Cu Ta S S S Cu Cu S Cu Ta S S S Cu Cu S Cu Ta S S S Cu Cu S Cu Ta S S S Cu Cu S Cu Ta S S S Cu Cu S Cu Ta S S S Cu Cu S Cu Ta S S S Cu Cu S Cu Ta S S S Cu F F F Ca Pd F F F F F F Ca Pd F F F F F F Ca Pd F F F F F F Ca Pd F F F F F F Ca Pd F F F F F F Ca Pd F F F F F F Ca Pd F F F F F F Ca Pd F F F F F F Ca Pd F F F F F F Ca Pd F F F F F F Ca Pd F F F F F F Ca Pd F F F F F F Ca Pd F F F F F F Ca Pd F F F F F F Ca Pd F F F", "substrate_atoms": 80, "positions_from_the_learned_potential_A": [[2.97, 6.0, 7.06], [4.17, 4.21, 6.61], [0.02, 3.92, 8.52], [2.74, 3.85, 8.43], [1.4, 5.8, 8.61], [1.37, 2.04, 8.47], [4.04, 3.8, 10.34], [2.65, 1.92, 10.39], [2.78, 5.72, 10.46], [4.05, 15.41, 10.46], [0.0, 0.0, 12.34], [2.72, 0.0, 12.34], [1.39, 1.89, 12.34], [1.39, 5.82, 12.34], [4.06, 0.0, 14.23], [2.72, 5.78, 14.27], [2.72, 1.93, 14.27], [4.06, 3.85, 14.31], [0.0, 3.85, 16.19], [2.72, 3.85, 16.19], [1.39, 5.74, 16.19], [1.39, 1.97, 16.19], [4.06, 3.85, 18.08], [2.72, 1.93, 18.12], [2.72, 5.78, 18.12], [4.06, 0.0, 18.16], [0.0, 0.0, 20.05], [2.72, 0.0, 20.05], [1.39, 1.89, 20.05], [1.39, 5.82, 20.05], [4.08, 15.4, 21.9], [2.78, 5.75, 21.96], [2.8, 1.95, 21.84], [4.12, 3.85, 21.9], [0.12, 3.81, 23.71], [2.84, 3.7, 23.83], [1.53, 5.63, 23.89], [1.42, 1.93, 23.66], [4.29, 3.65, 25.6], [2.88, 5.34, 25.82], [2.97, 13.7, 7.06], [4.17, 11.92, 6.61], [0.02, 11.63, 8.52], [2.74, 11.56, 8.43], [1.4, 13.5, 8.61], [1.37, 9.74, 8.47], [4.04, 11.51, 10.34], [2.65, 9.62, 10.39], [2.78, 13.43, 10.46], [4.05, 7.7, 10.46], [0.0, 7.7, 12.34], [2.72, 7.7, 12.34], [1.39, 9.59, 12.34], [1.39, 13.52, 12.34], [4.06, 7.7, 14.23], [2.72, 13.48, 14.27], [2.72, 9.63, 14.27], [4.06, 11.56, 14.31], [0.0, 11.56, 16.19], [2.72, 11.56, 16.19], [1.39, 13.44, 16.19], [1.39, 9.67, 16.19], [4.06, 11.56, 18.08], [2.72, 9.63, 18.12], [2.72, 13.48, 18.12], [4.06, 7.7, 18.16], [0.0, 7.7, 20.05], [2.72, 7.7, 20.05], [1.39, 9.59, 20.05], [1.39, 13.52, 20.05], [4.03, 7.73, 21.93], [2.74, 13.44, 21.95], [2.59, 9.69, 22.08], [3.96, 11.55, 22.17], [0.01, 11.82, 23.83], [2.7, 11.75, 24.19], [1.42, 13.64, 23.79], [1.31, 9.9, 23.93], [4.35, 12.53, 25.66], [2.77, 14.12, 25.6], [4.03, 0.1, 45.23], [3.55, 2.57, 44.32], [0.65, 1.7, 44.32], [1.74, 3.56, 43.54], [4.43, 1.02, 43.64], [2.77, 0.37, 42.95], [5.32, 14.87, 42.99], [4.83, 1.93, 41.97], [2.05, 2.89, 41.46], [1.52, 0.22, 40.47], [4.04, 14.72, 40.44], [5.09, 1.22, 39.8], [2.37, 3.79, 39.8], [0.7, 3.1, 39.16], [3.21, 2.21, 39.13], [2.69, 14.9, 38.11], [5.35, 0.38, 37.7], [4.83, 2.79, 36.68], [1.89, 1.9, 36.64], [2.95, 3.78, 36.0], [0.22, 1.22, 36.01], [4.01, 0.54, 35.37], [1.07, 15.05, 35.34], [0.55, 2.06, 34.32], [3.21, 2.95, 33.9], [2.69, 0.23, 32.88], [5.2, 14.74, 32.85], [0.79, 1.23, 32.25], [3.53, 3.8, 32.21], [1.9, 3.04, 31.51], [4.46, 2.32, 31.3], [3.83, 15.03, 30.57], [1.03, 0.46, 29.92], [0.66, 2.24, 27.98], [3.2, 1.45, 28.47], [4.38, 3.3, 28.93], [1.56, 0.54, 28.05], [5.37, 15.01, 27.62], [2.49, 14.23, 27.96], [2.09, 0.47, 26.16], [4.03, 10.37, 45.23], [3.55, 12.85, 44.32], [0.65, 11.97, 44.32], [1.74, 13.83, 43.54], [4.43, 11.29, 43.64], [2.77, 10.64, 42.95], [5.32, 9.73, 42.99], [4.83, 12.2, 41.97], [2.05, 13.16, 41.46], [1.52, 10.49, 40.47], [4.04, 9.58, 40.44], [5.09, 11.49, 39.8], [2.37, 14.06, 39.8], [0.7, 13.38, 39.16], [3.21, 12.48, 39.13], [2.69, 9.76, 38.11], [5.35, 10.65, 37.7], [4.83, 13.07, 36.68], [1.89, 12.17, 36.64], [2.95, 14.06, 36.0], [0.22, 11.49, 36.01], [4.01, 10.81, 35.37], [1.07, 9.92, 35.34], [0.55, 12.33, 34.32], [3.21, 13.22, 33.9], [2.69, 10.5, 32.88], [5.2, 9.6, 32.85], [0.8, 11.48, 32.27], [3.53, 14.08, 32.21], [1.88, 13.35, 31.49], [4.46, 12.6, 31.32], [3.88, 9.94, 30.63], [1.17, 10.17, 29.82], [0.69, 12.44, 28.68], [3.25, 11.58, 28.66], [4.31, 13.53, 29.03], [1.56, 10.85, 28.07], [5.37, 10.06, 27.45], [2.52, 9.28, 27.53], [1.77, 11.64, 26.25], [4.03, 5.23, 45.23], [3.55, 7.71, 44.32], [0.65, 6.84, 44.32], [1.74, 8.7, 43.54], [4.43, 6.16, 43.64], [2.77, 5.5, 42.95], [5.32, 4.6, 42.99], [4.83, 7.06, 41.97], [2.05, 8.03, 41.46], [1.52, 5.36, 40.47], [4.04, 4.45, 40.44], [5.09, 6.35, 39.8], [2.37, 8.92, 39.8], [0.7, 8.24, 39.16], [3.21, 7.35, 39.13], [2.69, 4.63, 38.11], [5.35, 5.52, 37.7], [4.83, 7.93, 36.68], [1.89, 7.03, 36.64], [2.95, 8.92, 36.0], [0.22, 6.36, 36.01], [4.01, 5.67, 35.37], [1.07, 4.78, 35.34], [0.55, 7.19, 34.32], [3.21, 8.08, 33.9], [2.69, 5.36, 32.88], [5.2, 4.47, 32.85], [0.79, 6.38, 32.29], [3.53, 8.94, 32.23], [1.88, 8.23, 31.56], [4.44, 7.44, 31.42], [3.87, 4.71, 30.55], [1.16, 5.25, 30.27], [0.65, 7.56, 29.06], [3.21, 6.79, 29.09], [4.26, 8.73, 28.89], [1.57, 5.98, 28.55], [5.38, 5.14, 27.95], [2.55, 4.4, 27.97], [1.97, 6.7, 26.79]], "relaxed_positions_A": [[2.97, 6.0, 7.06], [4.17, 4.21, 6.61], [0.02, 3.92, 8.52], [2.74, 3.85, 8.43], [1.4, 5.8, 8.61], [1.37, 2.04, 8.47], [4.04, 3.8, 10.34], [2.65, 1.92, 10.39], [2.78, 5.72, 10.46], [4.05, 15.41, 10.46], [0.0, 0.0, 12.34], [2.72, 0.0, 12.34], [1.39, 1.89, 12.34], [1.39, 5.82, 12.34], [4.06, 0.0, 14.23], [2.72, 5.78, 14.27], [2.72, 1.93, 14.27], [4.06, 3.85, 14.31], [0.0, 3.85, 16.19], [2.72, 3.85, 16.19], [1.39, 5.74, 16.19], [1.39, 1.97, 16.19], [4.06, 3.85, 18.08], [2.72, 1.93, 18.12], [2.72, 5.78, 18.12], [4.06, 0.0, 18.16], [0.0, 0.0, 20.05], [2.72, 0.0, 20.05], [1.39, 1.89, 20.05], [1.39, 5.82, 20.05], [4.08, 15.42, 21.91], [2.78, 5.76, 21.97], [2.76, 1.95, 21.88], [4.11, 3.85, 21.93], [0.08, 3.83, 23.78], [2.81, 3.74, 23.86], [1.5, 5.67, 23.89], [1.41, 1.95, 23.72], [4.21, 3.77, 25.67], [2.8, 5.49, 25.78], [2.97, 13.7, 7.06], [4.17, 11.92, 6.61], [0.02, 11.63, 8.52], [2.74, 11.56, 8.43], [1.4, 13.5, 8.61], [1.37, 9.74, 8.47], [4.04, 11.51, 10.34], [2.65, 9.62, 10.39], [2.78, 13.43, 10.46], [4.05, 7.7, 10.46], [0.0, 7.7, 12.34], [2.72, 7.7, 12.34], [1.39, 9.59, 12.34], [1.39, 13.52, 12.34], [4.06, 7.7, 14.23], [2.72, 13.48, 14.27], [2.72, 9.63, 14.27], [4.06, 11.56, 14.31], [0.0, 11.56, 16.19], [2.72, 11.56, 16.19], [1.39, 13.44, 16.19], [1.39, 9.67, 16.19], [4.06, 11.56, 18.08], [2.72, 9.63, 18.12], [2.72, 13.48, 18.12], [4.06, 7.7, 18.16], [0.0, 7.7, 20.05], [2.72, 7.7, 20.05], [1.39, 9.59, 20.05], [1.39, 13.52, 20.05], [4.04, 7.75, 21.94], [2.74, 13.48, 21.98], [2.63, 9.71, 22.05], [3.95, 11.59, 22.18], [0.01, 11.9, 23.81], [2.71, 11.85, 24.27], [1.47, 13.75, 23.84], [1.27, 10.02, 23.79], [4.44, 12.74, 25.64], [2.87, 14.31, 25.59], [3.92, -0.06, 45.36], [3.45, 2.42, 44.45], [0.55, 1.55, 44.45], [1.64, 3.41, 43.68], [4.33, 0.86, 43.77], [2.66, 0.21, 43.08], [5.21, 14.72, 43.12], [4.73, 1.77, 42.1], [1.94, 2.74, 41.6], [1.42, 0.06, 40.6], [3.94, 14.57, 40.57], [4.99, 1.06, 39.93], [2.27, 3.63, 39.93], [0.6, 2.95, 39.3], [3.11, 2.06, 39.26], [2.59, 14.74, 38.24], [5.25, 0.23, 37.83], [4.73, 2.64, 36.81], [1.79, 1.74, 36.77], [2.85, 3.63, 36.14], [0.12, 1.06, 36.14], [3.91, 0.38, 35.5], [0.96, 14.9, 35.47], [0.45, 1.9, 34.45], [3.11, 2.79, 34.03], [2.59, 0.07, 33.01], [5.1, 14.58, 32.98], [0.72, 1.04, 32.28], [3.44, 3.65, 32.33], [1.8, 2.93, 31.66], [4.37, 2.16, 31.49], [3.79, 14.86, 30.69], [1.09, 0.37, 30.1], [0.71, 2.25, 28.2], [3.26, 1.48, 28.61], [4.4, 3.38, 28.88], [1.63, 0.54, 28.18], [5.45, 15.03, 27.75], [2.66, 14.28, 27.93], [2.1, 0.55, 26.24], [3.92, 10.22, 45.36], [3.45, 12.69, 44.45], [0.55, 11.82, 44.45], [1.64, 13.68, 43.68], [4.33, 11.14, 43.77], [2.66, 10.48, 43.08], [5.21, 9.58, 43.12], [4.73, 12.05, 42.1], [1.94, 13.01, 41.6], [1.42, 10.34, 40.6], [3.94, 9.43, 40.57], [4.99, 11.33, 39.93], [2.27, 13.91, 39.93], [0.6, 13.22, 39.3], [3.11, 12.33, 39.26], [2.59, 9.61, 38.24], [5.25, 10.5, 37.83], [4.73, 12.91, 36.81], [1.79, 12.02, 36.77], [2.85, 13.9, 36.14], [0.12, 11.34, 36.14], [3.91, 10.66, 35.5], [0.96, 9.76, 35.47], [0.45, 12.18, 34.45], [3.11, 13.07, 34.03], [2.59, 10.34, 33.01], [5.1, 9.45, 32.98], [0.72, 11.24, 32.17], [3.44, 13.92, 32.33], [1.79, 13.21, 31.64], [4.38, 12.45, 31.44], [3.56, 9.77, 30.77], [0.65, 10.28, 30.13], [0.86, 12.53, 28.74], [3.42, 11.45, 28.86], [4.4, 13.44, 29.06], [1.67, 10.85, 28.18], [5.47, 10.18, 27.37], [2.58, 9.23, 27.63], [1.93, 11.59, 26.08], [3.92, 5.08, 45.36], [3.45, 7.56, 44.45], [0.55, 6.68, 44.45], [1.64, 8.54, 43.68], [4.33, 6.0, 43.77], [2.66, 5.35, 43.08], [5.21, 4.44, 43.12], [4.73, 6.91, 42.1], [1.94, 7.87, 41.6], [1.42, 5.2, 40.6], [3.94, 4.29, 40.57], [4.99, 6.2, 39.93], [2.27, 8.77, 39.93], [0.6, 8.09, 39.3], [3.11, 7.19, 39.26], [2.59, 4.47, 38.24], [5.25, 5.36, 37.83], [4.73, 7.78, 36.81], [1.79, 6.88, 36.77], [2.85, 8.77, 36.14], [0.12, 6.2, 36.14], [3.91, 5.52, 35.5], [0.96, 4.62, 35.47], [0.45, 7.04, 34.45], [3.11, 7.93, 34.03], [2.59, 5.21, 33.01], [5.1, 4.31, 32.98], [0.69, 6.22, 32.37], [3.41, 8.78, 32.37], [1.74, 8.12, 31.76], [4.29, 7.25, 31.66], [3.83, 4.56, 30.69], [1.22, 5.29, 30.4], [0.63, 7.62, 29.22], [3.24, 6.96, 29.22], [4.41, 9.02, 28.9], [1.62, 6.09, 28.68], [5.46, 5.22, 28.07], [2.62, 4.54, 28.07], [1.97, 6.76, 26.89]], "largest_force_eV_per_A": 0.069}, "notes_on_the_results": {"warnings": ["Cu₃TaS₄'s bare levels, and so the dipole, are those of its partly filled plane, and may be far from a real surface's. So may the line-up, where the crystals hardly bond.", "The slab of CaPdF₆ carries a field, by which its levels are put 0.16 eV lower at the interface than in its middle. The values are less sure for that.", "The joined cell has next to no gap in r²SCAN, so the offsets depend on how the states there are filled.", "The joined cell has rearranged, moving an atom of S in Cu₃TaS₄ by 1.2 Å and an atom of F in CaPdF₆ by 1.6 Å, and another search could end elsewhere.", "Alone, the slab of CaPdF₆ has rearranged, moving an atom of F by 1.4 Å. Its bare levels are that slab's, and the work is measured against it."]}, "run_times": ["structure search with the learned potential PET-MAD and D3 (200 atoms): 417 s on 16 vCPUs (Intel Xeon).", "r²SCAN+rVV10 potentials and edges of a bulk crystal in our DFT code, 2 runs (8 atoms): 9 to 11 s each on 16 vCPUs (AMD EPYC, Intel Xeon).", "HSE06 band edges of a bulk crystal in our DFT code, 2 runs (8 atoms): 15 to 24 s each on 16 vCPUs (AMD EPYC).", "r²SCAN+rVV10 relaxation of a slab in our DFT code, 3 runs (80 to 200 atoms): 124 to 2,905 s each on 16 vCPUs (Intel Xeon).", "r²SCAN+rVV10 single point of a slab in our DFT code, 3 runs (80 to 200 atoms): 67 to 463 s each on 16 vCPUs (Intel Xeon)."]}